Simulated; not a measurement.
{"material": "P-3m1 TiTe₂(0001) on R-3 CrI₃(0001)", "family": "metals on semiconductors and insulators", "design": {"substrate": "CrI3", "film": "TiTe2", "fit": 1}, "method": "One abrupt interface between two stoichiometric slabs in vacuum, at 0 K, with the film strained to the substrate. Indices are on the axes of each space group's standard setting. Each crystal was relaxed beforehand in r²SCAN+rVV10 in VASP. The learned potential PET-MAD ranked its faces and endings, and with D3 chose the arrangement, and but for magnetic metals and some other magnets set the film's thinning and inner displacements and each slab's far face, which DFT holds as they are. r²SCAN+rVV10 in our DFT code (PAW, 480 eV, dipole correction) relaxed up to 6 Å on each side of the interface, and the same atoms of each slab alone, for up to three pairs of endings. The values are those of the pair with the highest work of separation less the cost of its two cuts, which is the potential's less what the bare slabs gain in DFT. Band edges are those of the unstrained bulk crystals in HSE06, plus any spin–orbit shift from r²SCAN in VASP, lined up by the atoms' potentials in each slab's middle, and followed to the interface along any field there.", "check_against_measurements": {"summary": "The barriers were compared with published measurements on 249 pairs, whatever face was measured and with a pair's two barriers related by its measured gap, and were 0.45 eV off for electrons and 0.53 for holes (root mean square), with the largest misses on wide gaps. Their differences between two substrates under one metal beat predicting none, though for electrons only narrowly without the gaps of over 5 eV, but those between two metals on one substrate didn't: they were 0.44 eV off against 0.38, though 70% of those measured at 0.2 eV or more had the right sign. The works were compared with those of 62 pairs, mostly from liquid drops on ceramics or glass and then raised by 28% (the median by which the solid metals' calculated surface energies exceed their liquids' measured surface tensions), and were 0.76 J/m² too high on average, most of all on nitrides, SiC and diamond, and their differences were worse than predicting none (1.04 against 0.54 J/m²). The dipole is unchecked. Where two metals' barriers were calculated to differ by 0.65 eV or more, the measured difference was typically a third of that, so a ranking of metals is the calculation's, and may not hold in real contacts. The 25 electron barriers that were calculated at 0.6 eV or less, with 1.5 eV or more for holes, were 0.5 eV too low on average. About a fifth of the library was added after this comparison: most of its magnets, ordered alloys and semimetals, every crystal of over 24 atoms, and those with Pr, Nd or a noble gas. Eleven electron barriers with those metals, seven of them Cr's, were then 0.77 eV off, or 0.43 without Cr on BN, which was 2.2 eV too low. Three more were stopped unfinished.", "properties": {"electron barrier": {"bar": "missed, with an error in a change of substrate of 0.63 eV, against a bar of 0.40 and 1.31 for predicting no change", "least_change_taken_as_resolved": "0.65 eV"}, "hole barrier": {"bar": "missed, with an error in a change of substrate of 0.80 eV, against a bar of 0.40 and 1.71 for predicting no change", "least_change_taken_as_resolved": "0.8 eV"}}, "failed": {"a barrier's change between two metals on one substrate": "an error of 0.44 eV, against a bar of 0.40 and 0.38 for predicting no change", "work of separation": "an error in a change of 1.04 J/m², against a bar of 0.45 and 0.54 for predicting no change"}}, "known_limit": "Against measurements of liquid metals on crystals with a gap, this method's works of separation did worse than predicting no change. They are those of ideal, clean faces, and can be many times the measured ones, above all on diamond, SiC and nitrides. Our DFT code often warns that a k-mesh, which is shifted off Γ, lacks the crystal's symmetry. For 107 bulk crystals with that warning, the HSE06 gaps were within 0.1 eV of VASP's. Its effect on the slabs is untested.", "warnings": ["HSE06 can miss a magnet's gap by over 1 eV. It makes those of iron(III)'s and chromium(III)'s oxides too wide, and those of manganese(II)'s compounds too narrow.", "Nothing tests how far the two crystals would react in time, or whether this interface could be grown. Other faces, endings or oxygen contents can give very different values."], "substrate": {"formula": "CrI3", "space_group": "R-3", "lattice_lengths_A": [6.891, 6.891, 19.985], "face": "(0001)", "cells_in_the_ending": 1, "outer_planes_before_relaxing": "I₃, Cr₂ at 1.6 Å", "on_the_relaxed_bare_face": "each element's outermost atom lies at a depth of 0.0 Å for I and 1.6 Å for Cr", "hse06_gap_eV": 1.48, "r2scan_rvv10_gap_without_spin_orbit_coupling_eV": 1.33, "spin_orbit_coupling_included": true, "bare_ionisation_energy_eV": 5.97, "bare_electron_affinity_eV": 4.49}, "film": {"formula": "TiTe2", "space_group": "P-3m1", "lattice_lengths_A": [3.782, 3.782, 6.66], "face": "(0001)", "cells_in_the_ending": 1, "outer_planes_before_relaxing": "Te, Ti at 1.7 Å", "on_the_relaxed_bare_face": "each element's outermost atom lies at a depth of 0.0 Å for Te and 1.7 Å for Ti", "note": "The lattice lengths are the unstrained crystal's, and the bare levels the strained film's.", "bare_work_function_eV": 5.06}, "fit": "13 cells of TiTe₂(0001) on 4 of CrI₃(0001), with [2-750] along [11-20], in 164.5 Å² and 206 atoms; the film is strained by +1.1% and +1.1% in the plane and −0.9% along its normal", "values": {"electron_barrier_eV": 0.51, "hole_barrier_eV": 0.97, "work_of_separation_J_per_m2": 0.23, "shortest_distance_across_A": 3.81, "interface_dipole_eV": 0.06}, "standard_errors": {}, "definitions": {"electron_barrier_eV": "The substrate's conduction edge less the Fermi level.", "hole_barrier_eV": "The Fermi level less the substrate's valence edge.", "work_of_separation_J_per_m2": "The energy to part the interface into two relaxed slabs, with the film still strained.", "shortest_distance_across_A": "The shortest distance between an atom of the substrate and one of the film.", "interface_dipole_eV": "How far joining raises the film's levels against the substrate's, from where a common vacuum level puts them."}, "search": ["the learned potential PET-MAD, with D3's dispersion, relaxed 32 placings, and has a work of separation of 0.21 J/m² for this one", "CrI₃ ends, before relaxing and in one cell of its face, in I₃, Cr₂ at 1.6 Å", "TiTe₂ ends, before relaxing and in one cell of its face, in Te, Ti at 1.7 Å", "the potential has no spin, and was given Al in place of Cr", "in the search, magnetic CrI₃ kept its bulk's structure throughout"], "other_endings": [], "bonding": "shortest distance across 3.81 Å (Te–I, the film's atom first); contacts within 1.17 times their covalent radii and 0.7 Å of both atoms' shortest: none", "magnetism": ["bulk CrI₃ is ferromagnetic, with 3.2 µB on Cr and 3.0 µB for each formula unit, which came lowest from 8 collinear starts in VASP's r²SCAN before it was relaxed, by 2 meV for each magnetic atom; longer and non-collinear orders weren't tried, and the real crystal's may differ", "in our DFT code's spheres, which differ from VASP's, its magnetic atoms nearest the interface have 3.1 µB on Cr, against 3.1 µB on Cr at the bare face; inside the slab they have 3.1 µB on Cr", "CrI₃'s spin–orbit shifts are for one arbitrary direction of its spins", "with spins started as in the bulk, the joined cell has 96.2 µB, and its parts 96.0"], "moments_of_the_structures_atoms_bohr_magnetons": [-0.07, -0.07, -0.07, 3.07, 3.06, -0.07, -0.07, -0.07, -0.07, -0.07, -0.07, 3.07, 3.07, -0.07, -0.07, -0.07, -0.07, -0.07, -0.07, 3.07, 3.07, -0.07, -0.07, -0.07, -0.07, -0.07, -0.07, 3.07, 3.06, -0.07, -0.07, -0.07, -0.07, -0.07, -0.07, 3.07, 3.06, -0.07, -0.07, -0.07, -0.07, -0.07, -0.07, 3.07, 3.07, -0.07, -0.07, -0.07, -0.07, -0.07, -0.07, 3.07, 3.07, -0.07, -0.07, -0.07, -0.07, -0.07, -0.07, 3.07, 3.07, -0.07, -0.07, -0.07, -0.07, -0.07, -0.07, 3.07, 3.06, -0.07, -0.07, -0.07, -0.07, -0.07, -0.07, 3.07, 3.07, -0.07, -0.07, -0.07, -0.07, -0.07, -0.07, 3.07, 3.07, -0.07, -0.07, -0.07, -0.07, -0.07, -0.07, 3.06, 3.07, -0.07, -0.07, -0.07, -0.07, -0.07, -0.07, 3.07, 3.06, -0.07, -0.07, -0.07, -0.07, -0.07, -0.07, 3.07, 3.07, -0.07, -0.07, -0.07, -0.07, -0.07, -0.07, 3.07, 3.07, -0.07, -0.07, -0.07, -0.07, -0.07, -0.07, 3.07, 3.07, -0.07, -0.07, -0.07, -0.0, 0.0, -0.0, -0.0, 0.02, -0.0, -0.0, 0.0, -0.0, -0.0, 0.02, -0.0, -0.0, 0.0, -0.0, -0.0, 0.02, -0.0, -0.0, 0.0, -0.0, -0.0, 0.02, -0.0, -0.0, 0.0, -0.0, -0.0, 0.02, -0.0, -0.0, 0.0, -0.0, -0.0, 0.02, -0.0, -0.0, 0.0, -0.0, -0.0, 0.02, -0.0, -0.0, 0.0, -0.0, -0.0, 0.02, -0.0, -0.0, 0.0, -0.0, -0.0, 0.02, -0.0, -0.0, 0.0, -0.0, -0.0, 0.02, -0.0, -0.0, 0.0, -0.0, -0.0, 0.02, -0.0, -0.0, 0.0, -0.0, -0.0, 0.02, -0.0, -0.0, 0.0, -0.0, -0.0, 0.02, -0.0], "structure": {"cell_A": [[13.782, 0.0, 0.0], [6.891, 11.936, 0.0], [0.0, 0.0, 50.4]], "symbols": "I I I Cr Cr I I I I I I Cr Cr I I I I I I Cr Cr I I I I I I Cr Cr I I I I I I Cr Cr I I I I I I Cr Cr I I I I I I Cr Cr I I I I I I Cr Cr I I I I I I Cr Cr I I I I I I Cr Cr I I I I I I Cr Cr I I I I I I Cr Cr I I I I I I Cr Cr I I I I I I Cr Cr I I I I I I Cr Cr I I I I I I Cr Cr I I I Te Ti Te Te Ti Te Te Ti Te Te Ti Te Te Ti Te Te Ti Te Te Ti Te Te Ti Te Te Ti Te Te Ti Te Te Ti Te Te Ti Te Te Ti Te Te Ti Te Te Ti Te Te Ti Te Te Ti Te Te Ti Te Te Ti Te Te Ti Te Te Ti Te Te Ti Te Te Ti Te Te Ti Te Te Ti Te Te Ti Te", "substrate_atoms": 128, "positions_from_the_learned_potential_A": [[2.23, 0.1, 6.84], [2.42, 3.98, 6.84], [5.69, 1.88, 6.84], [3.45, 1.99, 8.4], [6.89, 0.0, 8.41], [1.22, 1.89, 9.97], [4.47, 3.97, 9.97], [4.65, 0.11, 9.97], [9.12, 4.08, 13.5], [5.87, 2.0, 13.5], [5.69, 5.86, 13.5], [3.45, 5.97, 15.06], [6.89, 3.98, 15.07], [8.11, 5.86, 16.63], [7.92, 1.98, 16.63], [4.65, 4.09, 16.63], [5.68, 2.09, 20.16], [2.42, 0.01, 20.16], [2.24, 3.87, 20.16], [6.89, 3.98, 21.72], [3.45, 1.99, 21.73], [4.66, 3.88, 23.29], [7.92, 5.96, 23.29], [8.1, 2.1, 23.29], [2.23, 0.1, 26.83], [2.42, 3.98, 26.83], [5.69, 1.88, 26.83], [3.45, 1.99, 28.38], [6.89, 0.0, 28.39], [1.22, 1.89, 29.95], [4.47, 3.97, 29.95], [4.65, 0.11, 29.95], [5.68, 6.07, 6.84], [5.87, 9.95, 6.84], [9.13, 7.85, 6.84], [6.89, 7.96, 8.4], [10.34, 5.97, 8.41], [4.66, 7.85, 9.97], [7.92, 9.94, 9.97], [8.1, 6.08, 9.97], [12.57, 10.05, 13.5], [9.31, 7.96, 13.5], [9.13, 11.83, 13.5], [6.89, 11.94, 15.06], [10.34, 9.95, 15.07], [11.55, 11.83, 16.63], [11.36, 7.95, 16.63], [8.1, 10.06, 16.63], [9.12, 8.06, 20.16], [5.87, 5.97, 20.16], [5.69, 9.84, 20.16], [10.34, 9.95, 21.72], [6.89, 7.96, 21.73], [8.11, 9.84, 23.29], [11.36, 11.93, 23.29], [11.54, 8.07, 23.29], [5.68, 6.07, 26.83], [5.87, 9.95, 26.83], [9.13, 7.85, 26.83], [6.89, 7.96, 28.38], [10.34, 5.97, 28.39], [4.66, 7.85, 29.95], [7.92, 9.94, 29.95], [8.1, 6.08, 29.95], [9.12, 0.1, 6.84], [9.31, 3.98, 6.84], [12.58, 1.88, 6.84], [10.34, 1.99, 8.4], [13.78, 0.0, 8.41], [8.11, 1.89, 9.97], [11.36, 3.97, 9.97], [11.54, 0.11, 9.97], [16.01, 4.08, 13.5], [12.76, 2.0, 13.5], [12.58, 5.86, 13.5], [10.34, 5.97, 15.06], [13.78, 3.98, 15.07], [15.0, 5.86, 16.63], [14.81, 1.98, 16.63], [11.54, 4.09, 16.63], [12.57, 2.09, 20.16], [9.31, 0.01, 20.16], [9.13, 3.87, 20.16], [13.78, 3.98, 21.72], [10.34, 1.99, 21.73], [11.55, 3.88, 23.29], [14.81, 5.96, 23.29], [14.99, 2.1, 23.29], [9.12, 0.1, 26.83], [9.31, 3.98, 26.83], [12.58, 1.88, 26.83], [10.34, 1.99, 28.38], [13.78, 0.0, 28.39], [8.11, 1.89, 29.95], [11.36, 3.97, 29.95], [11.54, 0.11, 29.95], [12.57, 6.07, 6.84], [12.76, 9.95, 6.84], [16.02, 7.85, 6.84], [13.78, 7.96, 8.4], [17.23, 5.97, 8.41], [11.55, 7.85, 9.97], [14.81, 9.94, 9.97], [14.99, 6.08, 9.97], [19.46, 10.05, 13.5], [16.2, 7.96, 13.5], [16.02, 11.83, 13.5], [13.78, 11.94, 15.06], [17.23, 9.95, 15.07], [18.44, 11.83, 16.63], [18.25, 7.95, 16.63], [14.99, 10.06, 16.63], [16.01, 8.06, 20.16], [12.76, 5.97, 20.16], [12.58, 9.84, 20.16], [17.23, 9.95, 21.72], [13.78, 7.96, 21.73], [15.0, 9.84, 23.29], [18.25, 11.93, 23.29], [18.43, 8.07, 23.29], [12.57, 6.07, 26.83], [12.76, 9.95, 26.83], [16.02, 7.85, 26.83], [13.78, 7.96, 28.38], [17.23, 5.97, 28.39], [11.55, 7.85, 29.95], [14.81, 9.94, 29.95], [14.99, 6.08, 29.95], [15.02, 4.84, 43.56], [3.35, 4.22, 41.87], [1.76, 2.7, 40.18], [15.01, 4.85, 37.05], [3.38, 4.23, 35.38], [1.78, 2.71, 33.7], [13.96, 1.17, 43.56], [2.29, 0.54, 41.87], [7.59, 10.96, 40.18], [13.93, 1.18, 37.06], [2.28, 0.56, 35.4], [7.59, 10.99, 33.69], [6.01, 9.43, 43.56], [8.12, 8.81, 41.87], [6.53, 7.29, 40.18], [5.99, 9.44, 37.04], [8.1, 8.82, 35.35], [6.54, 7.3, 33.66], [11.31, 3.92, 43.56], [13.42, 3.3, 41.87], [11.84, 1.78, 40.18], [11.3, 3.93, 37.04], [13.43, 3.31, 35.36], [11.83, 1.79, 33.66], [10.25, 0.25, 43.56], [19.26, 11.56, 41.87], [17.67, 10.04, 40.18], [10.24, 0.25, 37.05], [19.24, 11.57, 35.35], [17.65, 10.05, 33.65], [16.08, 8.51, 43.56], [18.2, 7.89, 41.87], [16.61, 6.37, 40.18], [16.08, 8.5, 37.04], [18.2, 7.89, 35.34], [16.61, 6.37, 33.66], [7.6, 3.0, 43.56], [9.71, 2.38, 41.87], [8.12, 0.86, 40.18], [7.61, 3.02, 37.06], [9.72, 2.38, 35.35], [8.1, 0.84, 33.7], [13.43, 11.27, 43.56], [15.55, 10.64, 41.87], [13.96, 9.13, 40.18], [13.43, 11.26, 37.07], [15.54, 10.62, 35.36], [13.93, 9.12, 33.69], [12.37, 7.6, 43.56], [14.48, 6.97, 41.87], [12.9, 5.45, 40.18], [12.36, 7.58, 37.05], [14.49, 6.97, 35.35], [12.89, 5.46, 33.64], [3.89, 2.09, 43.56], [6.0, 1.46, 41.87], [11.31, 11.88, 40.18], [3.88, 2.1, 37.08], [6.01, 1.46, 35.4], [11.29, 11.89, 33.74], [9.72, 10.35, 43.56], [11.83, 9.73, 41.87], [10.25, 8.21, 40.18], [9.7, 10.34, 37.07], [11.82, 9.72, 35.38], [10.23, 8.22, 33.67], [8.66, 6.68, 43.56], [10.77, 6.05, 41.87], [9.19, 4.54, 40.18], [8.66, 6.68, 37.04], [10.78, 6.06, 35.34], [9.18, 4.53, 33.65], [4.95, 5.76, 43.56], [7.06, 5.14, 41.87], [5.47, 3.62, 40.18], [4.96, 5.78, 37.05], [7.08, 5.14, 35.35], [5.48, 3.6, 33.7]], "relaxed_positions_A": [[2.23, 0.1, 6.84], [2.42, 3.98, 6.84], [5.69, 1.88, 6.84], [3.45, 1.99, 8.4], [6.89, 0.0, 8.41], [1.22, 1.89, 9.97], [4.47, 3.97, 9.97], [4.65, 0.11, 9.97], [9.12, 4.08, 13.5], [5.87, 2.0, 13.5], [5.69, 5.86, 13.5], [3.45, 5.97, 15.06], [6.89, 3.98, 15.07], [8.11, 5.86, 16.63], [7.92, 1.98, 16.63], [4.65, 4.09, 16.63], [5.68, 2.09, 20.16], [2.42, 0.01, 20.16], [2.24, 3.87, 20.16], [6.89, 3.98, 21.72], [3.45, 1.99, 21.73], [4.66, 3.88, 23.29], [7.92, 5.96, 23.29], [8.1, 2.1, 23.29], [2.23, 0.11, 26.82], [2.42, 3.98, 26.82], [5.68, 1.88, 26.82], [3.44, 1.99, 28.38], [6.9, 0.0, 28.37], [1.21, 1.86, 29.95], [4.45, 3.98, 29.95], [4.67, 0.11, 29.93], [5.68, 6.07, 6.84], [5.87, 9.95, 6.84], [9.13, 7.85, 6.84], [6.89, 7.96, 8.4], [10.34, 5.97, 8.41], [4.66, 7.85, 9.97], [7.92, 9.94, 9.97], [8.1, 6.08, 9.97], [12.57, 10.05, 13.5], [9.31, 7.96, 13.5], [9.13, 11.83, 13.5], [6.89, 11.94, 15.06], [10.34, 9.95, 15.07], [11.55, 11.83, 16.63], [11.36, 7.95, 16.63], [8.1, 10.06, 16.63], [9.12, 8.06, 20.16], [5.87, 5.97, 20.16], [5.69, 9.84, 20.16], [10.34, 9.95, 21.72], [6.89, 7.96, 21.73], [8.11, 9.84, 23.29], [11.36, 11.93, 23.29], [11.54, 8.07, 23.29], [5.68, 6.06, 26.82], [5.87, 9.95, 26.82], [9.14, 7.84, 26.83], [6.89, 7.95, 28.38], [10.34, 5.97, 28.41], [4.66, 7.85, 29.95], [7.91, 9.93, 29.94], [8.1, 6.08, 29.96], [9.12, 0.1, 6.84], [9.31, 3.98, 6.84], [12.58, 1.88, 6.84], [10.34, 1.99, 8.4], [13.78, 0.0, 8.41], [8.11, 1.89, 9.97], [11.36, 3.97, 9.97], [11.54, 0.11, 9.97], [16.01, 4.08, 13.5], [12.76, 2.0, 13.5], [12.58, 5.86, 13.5], [10.34, 5.97, 15.06], [13.78, 3.98, 15.07], [15.0, 5.86, 16.63], [14.81, 1.98, 16.63], [11.54, 4.09, 16.63], [12.57, 2.09, 20.16], [9.31, 0.01, 20.16], [9.13, 3.87, 20.16], [13.78, 3.98, 21.72], [10.34, 1.99, 21.73], [11.55, 3.88, 23.29], [14.81, 5.96, 23.29], [14.99, 2.1, 23.29], [9.13, 0.12, 26.81], [9.32, 4.0, 26.83], [12.58, 1.88, 26.82], [10.34, 1.99, 28.38], [13.78, -0.0, 28.38], [8.11, 1.89, 29.93], [11.36, 3.97, 29.96], [11.54, 0.1, 29.95], [12.57, 6.07, 6.84], [12.76, 9.95, 6.84], [16.02, 7.85, 6.84], [13.78, 7.96, 8.4], [17.23, 5.97, 8.41], [11.55, 7.85, 9.97], [14.81, 9.94, 9.97], [14.99, 6.08, 9.97], [19.46, 10.05, 13.5], [16.2, 7.96, 13.5], [16.02, 11.83, 13.5], [13.78, 11.94, 15.06], [17.23, 9.95, 15.07], [18.44, 11.83, 16.63], [18.25, 7.95, 16.63], [14.99, 10.06, 16.63], [16.01, 8.06, 20.16], [12.76, 5.97, 20.16], [12.58, 9.84, 20.16], [17.23, 9.95, 21.72], [13.78, 7.96, 21.73], [15.0, 9.84, 23.29], [18.25, 11.93, 23.29], [18.43, 8.07, 23.29], [12.56, 6.08, 26.83], [12.77, 9.95, 26.81], [16.03, 7.85, 26.82], [13.78, 7.96, 28.38], [17.23, 5.97, 28.39], [11.56, 7.86, 29.97], [14.82, 9.96, 29.94], [14.99, 6.09, 29.95], [15.0, 4.84, 43.68], [3.34, 4.21, 41.98], [1.75, 2.7, 40.29], [15.02, 4.85, 37.04], [3.37, 4.24, 35.38], [1.78, 2.72, 33.7], [13.94, 1.16, 43.68], [2.28, 0.54, 41.98], [7.58, 10.96, 40.29], [13.92, 1.17, 37.05], [2.28, 0.56, 35.4], [7.58, 10.99, 33.69], [5.99, 9.43, 43.68], [8.11, 8.8, 41.98], [6.52, 7.29, 40.29], [5.99, 9.44, 37.04], [8.11, 8.83, 35.37], [6.54, 7.3, 33.66], [11.29, 3.92, 43.68], [13.41, 3.3, 41.98], [11.82, 1.78, 40.29], [11.29, 3.93, 37.03], [13.42, 3.32, 35.36], [11.83, 1.79, 33.66], [10.23, 0.25, 43.68], [19.24, 11.56, 41.98], [17.65, 10.04, 40.29], [10.23, 0.24, 37.04], [19.23, 11.57, 35.35], [17.65, 10.04, 33.64], [16.06, 8.51, 43.68], [18.18, 7.89, 41.98], [16.59, 6.37, 40.29], [16.08, 8.5, 37.04], [18.2, 7.9, 35.35], [16.62, 6.37, 33.66], [7.58, 3.0, 43.68], [9.7, 2.38, 41.98], [8.11, 0.86, 40.29], [7.6, 3.0, 37.05], [9.71, 2.38, 35.35], [8.11, 0.84, 33.69], [13.41, 11.26, 43.68], [15.53, 10.64, 41.98], [13.94, 9.12, 40.29], [13.43, 11.25, 37.06], [15.54, 10.63, 35.36], [13.93, 9.11, 33.69], [12.35, 7.59, 43.68], [14.47, 6.97, 41.98], [12.88, 5.45, 40.29], [12.36, 7.57, 37.04], [14.49, 6.97, 35.36], [12.9, 5.46, 33.65], [3.87, 2.08, 43.68], [5.99, 1.46, 41.98], [11.29, 11.88, 40.29], [3.88, 2.09, 37.06], [6.01, 1.46, 35.4], [11.29, 11.88, 33.73], [9.7, 10.35, 43.68], [11.82, 9.72, 41.98], [10.23, 8.21, 40.29], [9.7, 10.35, 37.06], [11.82, 9.72, 35.39], [10.22, 8.23, 33.67], [8.64, 6.67, 43.68], [10.76, 6.05, 41.98], [9.17, 4.53, 40.29], [8.66, 6.68, 37.04], [10.77, 6.06, 35.34], [9.18, 4.53, 33.65], [4.93, 5.76, 43.68], [7.05, 5.13, 41.98], [5.46, 3.61, 40.29], [4.96, 5.78, 37.04], [7.08, 5.15, 35.36], [5.49, 3.6, 33.7]], "largest_force_eV_per_A": 0.053}, "run_times": ["structure search with the learned potential PET-MAD and D3 (206 atoms): 181 s on 16 vCPUs (AMD EPYC).", "r²SCAN+rVV10 potentials and edges of a bulk crystal in our DFT code (8 atoms): 17 s on 16 vCPUs (AMD EPYC).", "HSE06 band edges of a bulk crystal in our DFT code (8 atoms): 21 s on 16 vCPUs (AMD EPYC).", "r²SCAN+rVV10 relaxation of a slab in our DFT code (206 atoms): 1,943 s on 60 vCPUs (Intel Xeon).", "r²SCAN+rVV10 single point of a slab in our DFT code (206 atoms): 626 s on 60 vCPUs (AMD EPYC).", "r²SCAN+rVV10 relaxation of a slab in our DFT code, 2 runs (78 to 128 atoms): 108 to 193 s each on 16 vCPUs (Intel Xeon).", "r²SCAN+rVV10 single point of a slab in our DFT code, 2 runs (78 to 128 atoms): 83 to 167 s each on 16 vCPUs (Intel Xeon)."]}